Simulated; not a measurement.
{"subject": "Diffusion of C in place of Si, with one Si vacancy, along the (103)[010] symmetric tilt boundary of WSi2 (C11b)", "series": ["Vacancies, alone or with a guest, diffusing along the (103)[010] symmetric tilt boundary of WSi2 (C11b), in which the moving element changes", "Diffusion of C in place of Si, with one Si vacancy, along grain boundaries of WSi2 (C11b), in which the boundary changes"], "method": "Plane-wave PAW r²SCAN, at a cutoff of 390 eV, with no spin–orbit coupling, zero-point energy, tunnelling or entropy. The periodic cell has 210 sites and one defect, 10.1 Å from its images. Its size is fixed, as are the atoms at its second boundary, 14.2 Å away. The perfect crystal's cell has 81 sites, and meshes that are about as dense. The perfect crystal's lowest form was also relaxed in r²SCAN in a cell of 432 sites. That changes its lowest energy by -0.51 eV in r²SCAN, -0.44 eV in PBEsol and -0.43 eV in RPBE, and the segregation energies count from there. The perfect crystal's barriers are still the smaller cell's. A learned potential proposed the defect's forms and the hops between them, some of several atoms at once, within about 4.5 Å of the boundary. An optimiser of ours then relaxed on r²SCAN's forces the forms that might be lowest, and the forms and saddles of the lowest routes, aiming at 0.03 eV/Å, on 4 k-points and with a Gaussian smearing of 0.25 eV. Those runs had no spin. It passed by those of the host's hops that the potential, corrected by the case's DFT results, put about 0.3 eV or more under their route's top. Hops in which atoms pass from site to site in a ring round the cell, or that take an antisite about half its width from the rest of the defect, were left out. Each relaxed hop was traced from end to end, in steps that move no atom by more than about 1 Å, so a short one may have no points but its ends and its top. No frequencies were calculated. Each energy is a single point on 19 k-points, with a search for lower electronic states, extrapolated from a smearing of 0.15 eV. There the program solves a few k-points and interpolates to the rest, and the search's trials take a coarser mesh. The other methods are such single points on r²SCAN's deciding structures, on 19 k-points, scaled to their own volume of WSi2: PBEsol (390 eV, lengths × 0.9988) and RPBE (390 eV, lengths × 1.011). Lengths, charges and moments are r²SCAN's. A route is a chain of hops that carries C on without end, at least partly along the named direction, and its migration barrier is its highest point over that defect's lowest form. A guest and its vacancy or extra atom travel together, within about half the cell's width, so routes on which they part are left out. Of the host's atoms only Si was sent from site to site, so forms and routes with antisites weren't sought, though any that turned up count. They could raise or lower the barrier. Each migration barrier counts from the lowest state in its own cell, so where the boundary binds the mover it can have a higher one than the crystal and still carry more.", "known_errors": "In random cases without a gap, a second search, twice as hard and on another potential, changed the easiest direction's value by 0.03 eV on average (2% of the mean value), and by over 0.1 eV in 4 of 32, and the other direction's by 0.02 eV on average (1% of the mean value), and by over 0.1 eV in 3 of 32. In tests, mostly of metals' grain boundaries, a new search in a cell of about twice the area changed the easiest direction's value by 0.15 eV on average (8% of the mean value), and by over 0.1 eV in 7 of 12, and the other direction's by 0.13 eV on average (6% of the mean value), and by over 0.1 eV in 3 of 11. One ordered boundary or interface at 0 K isn't a real one, which is more disordered and has many routes. In MoSi2 and WSi2 a defect's energy can converge slowly with the cell's size. So a weak binding's sign may differ at a lower coverage. ", "lab_check": "Too few measurements could be compared to pass or fail our migration barriers in conducting compounds. The mean error of r²SCAN was 1.56 eV for 3 loosely measured activation energies of guests in films of TiN (205% of their size, with all of ours too high). Such measurements disagree widely, and a film may have open gaps between its grains.", "clean_boundary": {"method": "r²SCAN", "crystal": "C11b", "disorientation_deg": 78.16, "energy_J_m2": 0.89, "excess_volume_A": 0.03, "work_of_separation_J_m2": 4.23, "roomiest_hole_radius_A": 1.75, "roomiest_hole_radius_in_the_bulk_A": 1.74, "repeat_in_coincidence_cells": 1, "found_by": "A search of 1,704 trials on interatomic potentials, ranked by the learned PET-MAD, varied the grains' slide, the boundary's number of atoms and its repeat, at the crystal's composition. r²SCAN relaxed the lowest candidates, and this is the lowest of those that ended soundly, or the simplest that ties with it."}, "in_the_perfect_crystal": [{"defect": "C in place of Si, with one Si vacancy", "searched": {"PET-MAD": {"starts": 42, "forms": 17, "paths": 288}, "r²SCAN": {"forms": 5, "paths": 4, "further_tops_looked_at": 19}}, "forms": [{"form": "A", "C": {"neighbours_A": {"W": [2.21, 2.21, 2.21, 2.21]}, "next_atom_beyond_those_A": 3.35, "Voronoi_volume_A3": 15.2, "from_the_nearest_Si_site_A": 1.29, "Bader_charge_e": -1.15}, "emptiest_Si_site_before_it_was_emptied": {"neighbours_A": {"Si": [2.58, 2.63, 2.63, 2.63, 2.63, 3.21, 3.21, 3.21, 3.21], "W": [2.61, 2.61, 2.61, 2.61, 2.61]}, "next_atom_beyond_those_A": 4.12, "Voronoi_volume_A3": 13.4}, "nearest_atom_to_that_site_now_A": 1.29, "C_to_that_A": 1.29, "over_the_lowest_form_eV": {"r²SCAN": 0.0}}, {"form": "B", "C": {"neighbours_A": {"Si": [1.87, 1.87]}, "next_atom_beyond_those_A": 2.41, "Voronoi_volume_A3": 14.2, "from_the_nearest_Si_site_A": 1.69, "Bader_charge_e": -2.07}, "emptiest_Si_site_before_it_was_emptied": {"neighbours_A": {"Si": [2.58, 2.63, 2.63, 2.63, 2.63, 3.21, 3.21, 3.21, 3.21], "W": [2.61, 2.61, 2.61, 2.61, 2.61]}, "next_atom_beyond_those_A": 4.12, "Voronoi_volume_A3": 13.4}, "nearest_atom_to_that_site_now_A": 1.7, "C_to_that_A": 1.7, "over_the_lowest_form_eV": {"r²SCAN": 0.49}}, {"form": "C", "C": {"neighbours_A": {"Si": [1.93, 1.93]}, "next_atom_beyond_those_A": 2.43, "Voronoi_volume_A3": 14.5, "from_the_nearest_Si_site_A": 1.65, "Bader_charge_e": -1.95}, "emptiest_Si_site_before_it_was_emptied": {"neighbours_A": {"Si": [2.58, 2.63, 2.63, 2.63, 2.63, 3.21, 3.21, 3.21, 3.21], "W": [2.61, 2.61, 2.61, 2.61, 2.61]}, "next_atom_beyond_those_A": 4.12, "Voronoi_volume_A3": 13.4}, "nearest_atom_to_that_site_now_A": 1.65, "C_to_that_A": 1.65, "over_the_lowest_form_eV": {"r²SCAN": 0.6}}, {"form": "D", "C": {"neighbours_A": {"Si": [2.17], "W": [2.32, 2.37, 2.38, 2.38]}, "next_atom_beyond_those_A": 2.79, "Voronoi_volume_A3": 13.5, "from_the_nearest_Si_site_A": 0.46, "Bader_charge_e": -1.24}, "emptiest_Si_site_before_it_was_emptied": {"neighbours_A": {"Si": [2.58, 2.63, 2.63, 2.63, 2.63, 3.21, 3.21, 3.21, 3.21], "W": [2.61, 2.61, 2.61, 2.61, 2.61]}, "next_atom_beyond_those_A": 4.12, "Voronoi_volume_A3": 13.4}, "nearest_atom_to_that_site_now_A": 2.45, "C_to_that_A": 2.87, "over_the_lowest_form_eV": {"r²SCAN": 1.43}}], "main_hops": [{"hop": 1, "between_forms": ["D", "C"], "atoms_that_move_A": [["C", 1.87]], "C_at_the_top": {"neighbours_A": {"W": [2.2, 2.52, 2.54, 2.74, 2.86], "Si": [2.48, 2.6, 2.62, 2.93, 2.94, 2.95]}, "next_atom_beyond_those_A": 3.41, "Voronoi_volume_A3": 14.3, "Bader_charge_e": -1.01}, "top_over_its_two_ends_eV": {"r²SCAN": [0.07, 0.91]}, "top_over_the_lowest_form_eV": {"r²SCAN": 1.51}}, {"hop": 2, "between_forms": ["C", "B"], "atoms_that_move_A": [["Si", 2.72]], "Si_at_the_top": {"neighbours_A": {"C": [1.92], "Si": [2.29, 2.41], "W": [2.4, 2.42, 2.59]}, "next_atom_beyond_those_A": 3.1, "Voronoi_volume_A3": 13.7, "Bader_charge_e": 0.47}, "top_over_its_two_ends_eV": {"r²SCAN": [1.13, 1.24]}, "top_over_the_lowest_form_eV": {"r²SCAN": 1.73}}], "lowest_route_in_any_direction": {"hops_in_a_repeat": 8, "repeat_A": 4.54, "highest_hop": 2, "migration_barrier_eV": {"r²SCAN": 1.73, "PBEsol": 1.92, "RPBE": 1.78}}}], "at_the_boundary": [{"defect": "C in place of Si, with one Si vacancy", "searched": {"PET-MAD": {"starts": 118, "forms": 155, "paths": 725}, "r²SCAN": {"forms": 15, "paths": 14, "further_tops_looked_at": 22}}, "forms": [{"form": "A", "C": {"height_A": 0.0, "neighbours_A": {"Si": [1.93], "W": [1.99, 1.99, 2.24]}, "next_atom_beyond_those_A": 3.12, "Voronoi_volume_A3": 14.3, "from_the_nearest_Si_site_A": 1.63, "Bader_charge_e": -1.58}, "emptiest_Si_site_before_it_was_emptied": {"height_A": 0.0, "neighbours_A": {"Si": [2.58, 2.58, 2.67, 2.67, 3.21, 3.21, 3.24, 3.24], "W": [2.58, 2.58, 2.64, 2.64, 2.64, 2.64]}, "next_atom_beyond_those_A": 4.07, "Voronoi_volume_A3": 13.5}, "nearest_atom_to_that_site_now_A": 1.63, "C_to_that_A": 1.63, "over_the_lowest_form_eV": {"r²SCAN": 0.0}}, {"form": "B", "C": {"height_A": 0.0, "neighbours_A": {"Si": [1.87, 1.92], "W": [2.07, 2.07, 2.23]}, "next_atom_beyond_those_A": 3.19, "Voronoi_volume_A3": 11.3, "from_the_nearest_Si_site_A": 1.58, "Bader_charge_e": -2.21}, "emptiest_Si_site_before_it_was_emptied": {"height_A": 0.0, "neighbours_A": {"Si": [2.58, 2.58, 2.67, 2.67, 3.21, 3.21, 3.24, 3.24], "W": [2.58, 2.58, 2.64, 2.64, 2.64, 2.64]}, "next_atom_beyond_those_A": 4.07, "Voronoi_volume_A3": 13.5}, "nearest_atom_to_that_site_now_A": 2.44, "C_to_that_A": 5.88, "over_the_lowest_form_eV": {"r²SCAN": 0.64}}, {"form": "C", "C": {"height_A": 0.0, "neighbours_A": {"Si": [1.94, 1.95], "W": [2.01, 2.04, 2.24]}, "next_atom_beyond_those_A": 3.09, "Voronoi_volume_A3": 11.4, "from_the_nearest_Si_site_A": 1.6, "Bader_charge_e": -2.1}, "emptiest_Si_site_before_it_was_emptied": {"height_A": 2.03, "neighbours_A": {"Si": [2.58, 2.62, 2.62, 2.63, 2.63, 3.2, 3.21, 3.21, 3.21], "W": [2.61, 2.61, 2.61, 2.62, 2.62]}, "next_atom_beyond_those_A": 4.06, "Voronoi_volume_A3": 13.5}, "nearest_atom_to_that_site_now_A": 2.41, "C_to_that_A": 3.22, "over_the_lowest_form_eV": {"r²SCAN": 1.59}}, {"form": "D", "C": {"height_A": 0.79, "neighbours_A": {"Si": [1.87], "W": [2.17, 2.22, 2.24, 2.26]}, "next_atom_beyond_those_A": 2.96, "Voronoi_volume_A3": 12.3, "from_the_nearest_Si_site_A": 0.94, "Bader_charge_e": -1.82}, "emptiest_Si_site_before_it_was_emptied": {"height_A": 0.0, "neighbours_A": {"Si": [2.58, 2.58, 2.67, 2.67, 3.21, 3.21, 3.24, 3.24], "W": [2.58, 2.58, 2.64, 2.64, 2.64, 2.64]}, "next_atom_beyond_those_A": 4.07, "Voronoi_volume_A3": 13.5}, "nearest_atom_to_that_site_now_A": 2.42, "C_to_that_A": 5.98, "over_the_lowest_form_eV": {"r²SCAN": 1.73}}, {"form": "E", "C": {"height_A": 0.79, "neighbours_A": {"Si": [1.87], "W": [2.21, 2.22, 2.24, 2.24]}, "next_atom_beyond_those_A": 2.93, "Voronoi_volume_A3": 12.3, "from_the_nearest_Si_site_A": 0.93, "Bader_charge_e": -1.81}, "emptiest_Si_site_before_it_was_emptied": {"height_A": 0.0, "neighbours_A": {"W": [2.6, 2.6, 2.63, 2.63], "Si": [2.62, 2.62, 2.62, 2.62, 2.67, 2.67, 3.2, 3.2, 3.21, 3.21]}, "next_atom_beyond_those_A": 4.07, "Voronoi_volume_A3": 13.6}, "nearest_atom_to_that_site_now_A": 2.5, "C_to_that_A": 3.68, "over_the_lowest_form_eV": {"r²SCAN": 2.08}}, {"form": "F", "C": {"height_A": 0.0, "neighbours_A": {"W": [1.89, 1.89], "Si": [1.99, 1.99]}, "next_atom_beyond_those_A": 2.95, "Voronoi_volume_A3": 12.4, "from_the_nearest_Si_site_A": 1.91, "Bader_charge_e": -1.86}, "emptiest_Si_site_before_it_was_emptied": {"height_A": 0.0, "neighbours_A": {"Si": [2.58, 2.58, 2.67, 2.67, 3.21, 3.21, 3.24, 3.24], "W": [2.58, 2.58, 2.64, 2.64, 2.64, 2.64]}, "next_atom_beyond_those_A": 4.07, "Voronoi_volume_A3": 13.5}, "nearest_atom_to_that_site_now_A": 2.16, "C_to_that_A": 2.16, "over_the_lowest_form_eV": {"r²SCAN": 2.61}}], "main_hops": [{"hop": 1, "between_forms": ["D", "B"], "atoms_that_move_A": [["C", 2.03]], "C_at_the_top": {"height_A": 0.28, "neighbours_A": {"W": [2.17, 2.2, 2.47, 2.54], "Si": [2.4, 2.45]}, "next_atom_beyond_those_A": 2.82, "Voronoi_volume_A3": 12.5, "Bader_charge_e": -1.13}, "top_over_its_two_ends_eV": {"r²SCAN": [0.45, 1.53]}, "top_over_the_lowest_form_eV": {"r²SCAN": 2.18}}, {"hop": 2, "between_forms": ["C", "A"], "atoms_that_move_A": [["Si", 2.34]], "Si_at_the_top": {"height_A": 0.81, "neighbours_A": {"C": [2.04], "W": [2.37, 2.38, 2.41, 2.41]}, "next_atom_beyond_those_A": 2.99, "Voronoi_volume_A3": 15.4, "Bader_charge_e": 0.46}, "top_over_its_two_ends_eV": {"r²SCAN": [0.64, 2.23]}, "top_over_the_lowest_form_eV": {"r²SCAN": 2.23}}, {"hop": 3, "between_forms": ["one that isn't listed", "F"], "atoms_that_move_A": [["C", 1.62]], "C_at_the_top": {"height_A": 0.01, "neighbours_A": {"W": [1.93, 1.93]}, "next_atom_beyond_those_A": 2.39, "Voronoi_volume_A3": 12.7, "Bader_charge_e": -1.12}, "top_over_the_lowest_form_eV": {"r²SCAN": 3.29}}, {"hop": 4, "between_forms": ["F", "E"], "atoms_that_move_A": [["C", 1.86]], "C_at_the_top": {"height_A": 0.0, "neighbours_A": {"W": [1.94, 1.94], "Si": [2.02, 2.03]}, "next_atom_beyond_those_A": 3.14, "Voronoi_volume_A3": 13.0, "Bader_charge_e": -1.76}, "top_over_its_two_ends_eV": {"r²SCAN": [0.8, 1.34]}, "top_over_the_lowest_form_eV": {"r²SCAN": 3.41}}], "lowest_route_along_[010]": {"hops_in_a_repeat": 10, "repeat_A": {"[010]": 3.21, "[-301]": 0.0}, "highest_hop": 2, "migration_barrier_eV": {"r²SCAN": 2.23, "PBEsol": 2.09, "RPBE": 2.0}}, "lowest_route_along_[-301]": {"hops_in_a_repeat": 14, "repeat_A": {"[010]": 1.61, "[-301]": 6.2}, "highest_hop": 4, "migration_barrier_eV": {"r²SCAN": 3.41, "PBEsol": 3.27, "RPBE": 3.13}}}], "result": {"in the perfect crystal": {"migration_barrier_eV": {"r²SCAN": 1.73, "PBEsol": 1.92, "RPBE": 1.78}}, "along [010]": {"migration_barrier_eV": {"r²SCAN": 2.23, "PBEsol": 2.09, "RPBE": 2.0}}, "along [-301]": {"migration_barrier_eV": {"r²SCAN": 3.41, "PBEsol": 3.27, "RPBE": 3.13}}, "segregation_energy_eV_negative_if_bound": {"r²SCAN": -2.63, "PBEsol": -2.34, "RPBE": -2.32}, "easiest_top_over_the_lowest_state_in_the_perfect_crystal_eV": {"r²SCAN": -0.4, "PBEsol": -0.25, "RPBE": -0.31}, "easiest_direction_less_the_perfect_crystal_eV": {"r²SCAN": 0.5, "PBEsol": 0.17, "RPBE": 0.22}, "agreement": "The methods agree on the sign. In r²SCAN, PBEsol and RPBE the migration barrier is higher along the boundary. They span 0.33 eV, or 66% of the largest.", "with_the_segregation_energy_counted": {"about": "That difference plus the segregation energy is the change in the activation energy of the flux that this defect carries, while it's dilute and in equilibrium with the perfect crystal. A strongly bound one soon fills its sites, and then gains less. Another defect may carry more.", "easiest_direction_less_the_perfect_crystal_eV": {"r²SCAN": -2.12, "PBEsol": -2.17, "RPBE": -2.1}, "agreement": "The methods agree on the sign. In r²SCAN, PBEsol and RPBE that flux has a lower activation energy along the boundary. They span 0.07 eV, or 3% of the largest."}, "log10_rates": {"about": "The common logarithm of (kT/h) exp(−E/kT), per second, with that migration barrier as E. The prefactor is assumed, and entropies and correlation are left out, so it may be off by a few powers of ten. It's for a defect that is already there.", "at_100_C": {"easiest direction": {"r²SCAN": -17.2, "PBEsol": -15.3, "RPBE": -14.1, "spread": 3.1}, "perfect crystal": {"r²SCAN": -10.5, "PBEsol": -13.0, "RPBE": -11.2, "spread": 2.5}}, "at_400_C": {"easiest direction": {"r²SCAN": -3.5, "PBEsol": -2.5, "RPBE": -1.8, "spread": 1.7}, "perfect crystal": {"r²SCAN": 0.2, "PBEsol": -1.2, "RPBE": -0.2, "spread": 1.4}}}}, "structures": {"of": "C in place of Si, with one Si vacancy, at the boundary, relaxed in r²SCAN", "cell_A": [[8.029, -6.1993, 0.0], [8.029, 6.1993, 0.0], [0.0, 0.0, 28.3494]], "boundary_at_z_A": 14.17, "symbols": "W W W W W Si Si Si Si Si Si Si Si Si Si W W W W W W W W W W W W W W W W W W W W W W W W W W W W W W W W W W W W W W W W W W W W W W W W W W W W W W W W W W W W W W W W W Si Si Si Si Si Si Si Si Si Si Si Si Si Si Si Si Si Si Si Si Si Si Si Si Si Si Si Si Si Si Si Si Si Si Si Si Si Si Si Si Si Si Si Si Si Si Si Si Si Si Si Si Si Si Si Si Si Si Si Si Si Si Si Si Si Si Si Si Si Si Si Si Si Si Si Si Si Si Si Si Si Si Si Si Si Si Si Si Si Si Si Si Si Si Si Si Si Si Si Si Si Si Si Si Si Si Si Si Si Si Si Si Si Si Si Si Si Si Si Si Si Si Si Si Si Si Si Si C", "lowest_form_A": [[1.61, 2.52, 0.0], [4.82, 2.52, 0.0], [8.03, 2.52, 0.0], [11.24, 2.52, 0.0], [14.45, 2.52, 0.0], [0.0, 0.5, 0.0], [0.0, 4.56, 0.0], [3.21, 0.5, 0.0], [3.21, 4.56, 0.0], [6.42, 0.5, 0.0], [6.42, 4.56, 0.0], [9.64, 0.5, 0.0], [9.64, 4.56, 0.0], [12.85, 0.5, 0.0], [12.85, 4.56, 0.0], [1.61, 0.03, 2.04], [0.0, 3.75, 4.06], [0.0, 1.25, 6.08], [1.61, 4.96, 8.11], [1.61, 2.49, 10.14], [-0.05, 6.2, 12.11], [-0.04, 3.67, 14.18], [-0.05, 6.2, 16.24], [1.61, 2.49, 18.2], [1.61, 4.96, 20.24], [0.0, 1.25, 22.26], [-0.0, 3.75, 24.29], [1.6, 0.03, 26.3], [4.82, 0.03, 2.04], [3.21, 3.75, 4.06], [3.21, 1.25, 6.09], [4.82, 4.96, 8.11], [4.82, 2.49, 10.14], [3.21, 6.19, 12.2], [3.21, 3.74, 14.18], [3.21, 6.19, 16.15], [4.82, 2.49, 18.2], [4.82, 4.96, 20.24], [3.21, 1.25, 22.26], [3.21, 3.75, 24.29], [4.82, 0.03, 26.3], [8.03, 0.03, 2.04], [6.42, 3.75, 4.06], [6.42, 1.25, 6.08], [8.04, 4.96, 8.1], [8.04, 2.47, 10.12], [6.47, 6.2, 12.1], [6.46, 3.67, 14.18], [6.47, 6.2, 16.24], [8.04, 2.47, 18.23], [8.04, 4.96, 20.25], [6.42, 1.25, 22.26], [6.42, 3.75, 24.29], [8.03, 0.03, 26.31], [11.24, 0.03, 2.04], [9.64, 3.75, 4.06], [9.64, 1.25, 6.08], [11.24, 4.96, 8.11], [11.24, 2.45, 10.14], [9.64, 6.19, 12.16], [9.64, 3.71, 14.18], [9.64, 6.19, 16.19], [11.24, 2.45, 18.22], [11.24, 4.96, 20.24], [9.64, 1.25, 22.27], [9.64, 3.75, 24.29], [11.24, 0.03, 26.31], [14.45, 0.03, 2.04], [12.85, 3.75, 4.06], [12.85, 1.25, 6.08], [14.45, 4.96, 8.1], [14.44, 2.47, 10.12], [12.84, 6.19, 12.16], [12.84, 3.71, 14.18], [12.84, 6.19, 16.19], [14.44, 2.47, 18.23], [14.45, 4.96, 20.25], [12.84, 1.25, 22.27], [12.85, 3.75, 24.29], [14.45, 0.03, 26.31], [1.61, 4.17, 2.03], [0.0, 2.09, 2.03], [1.61, 5.8, 4.06], [1.61, 1.69, 4.07], [1.61, 3.31, 6.08], [0.0, 5.39, 6.1], [1.61, 0.83, 8.11], [-0.0, 2.9, 8.13], [-0.0, 4.53, 10.14], [-0.01, 0.41, 10.15], [1.55, 4.18, 12.23], [0.01, 2.06, 12.18], [1.61, 1.71, 14.18], [0.01, 2.06, 16.18], [1.55, 4.18, 16.12], [-0.01, 0.41, 18.2], [-0.0, 4.53, 18.22], [-0.01, 2.9, 20.22], [1.61, 0.83, 20.24], [0.0, 5.39, 22.25], [1.61, 3.31, 22.27], [1.61, 1.69, 24.28], [1.6, 5.8, 24.29], [0.0, 2.09, 26.32], [1.61, 4.17, 26.32], [4.82, 4.17, 2.03], [3.21, 2.09, 2.03], [4.82, 5.8, 4.06], [4.82, 1.69, 4.07], [4.82, 3.31, 6.08], [3.21, 5.39, 6.1], [4.82, 0.83, 8.11], [3.21, 2.9, 8.13], [3.21, 4.53, 10.15], [3.21, 0.42, 10.16], [4.88, 4.18, 12.23], [3.21, 2.08, 12.17], [4.81, 1.71, 14.18], [3.21, 2.08, 16.18], [4.88, 4.18, 16.12], [3.21, 0.42, 18.19], [3.21, 4.53, 18.2], [3.21, 2.9, 20.22], [4.82, 0.83, 20.24], [3.21, 5.39, 22.25], [4.82, 3.31, 22.27], [4.82, 1.69, 24.28], [4.82, 5.8, 24.29], [3.21, 2.09, 26.32], [4.82, 4.17, 26.32], [8.03, 4.17, 2.03], [6.42, 2.09, 2.03], [8.03, 5.8, 4.06], [8.03, 1.69, 4.07], [8.03, 3.31, 6.08], [6.42, 5.39, 6.1], [8.03, 0.82, 8.11], [6.43, 2.9, 8.13], [6.42, 4.53, 10.14], [6.43, 0.41, 10.15], [8.03, 4.12, 12.15], [6.42, 2.06, 12.18], [7.98, 5.71, 14.18], [8.04, 1.66, 14.18], [6.42, 2.06, 16.18], [8.03, 4.12, 16.2], [6.43, 0.41, 18.2], [6.42, 4.53, 18.21], [6.43, 2.9, 20.22], [8.03, 0.82, 20.24], [6.42, 5.39, 22.25], [8.03, 3.32, 22.27], [8.03, 1.69, 24.28], [8.03, 5.8, 24.29], [6.42, 2.09, 26.32], [8.03, 4.17, 26.32], [11.24, 4.17, 2.03], [9.64, 2.09, 2.03], [11.24, 5.8, 4.06], [11.24, 1.69, 4.07], [11.24, 3.31, 6.08], [9.64, 5.39, 6.1], [11.24, 0.81, 8.11], [9.64, 2.9, 8.13], [9.64, 4.53, 10.13], [9.62, 0.41, 10.15], [11.24, 4.11, 12.15], [9.61, 2.01, 12.19], [11.24, 5.73, 14.18], [11.24, 1.7, 14.18], [9.61, 2.01, 16.16], [11.24, 4.11, 16.2], [9.62, 0.41, 18.2], [9.64, 4.53, 18.22], [9.64, 2.9, 20.22], [11.24, 0.81, 20.24], [9.63, 5.39, 22.25], [11.24, 3.31, 22.27], [11.24, 1.69, 24.28], [11.24, 5.8, 24.29], [9.64, 2.09, 26.32], [11.24, 4.17, 26.32], [14.45, 4.17, 2.03], [12.85, 2.09, 2.03], [14.45, 5.8, 4.06], [14.45, 1.69, 4.07], [14.45, 3.31, 6.08], [12.85, 5.39, 6.1], [14.45, 0.82, 8.11], [12.84, 2.9, 8.13], [12.84, 4.53, 10.13], [12.86, 0.41, 10.15], [14.45, 4.12, 12.15], [12.87, 2.01, 12.19], [14.5, 5.71, 14.18], [14.44, 1.66, 14.18], [12.87, 2.01, 16.16], [14.45, 4.12, 16.2], [12.86, 0.41, 18.2], [12.84, 4.53, 18.22], [12.84, 2.9, 20.22], [14.45, 0.82, 20.24], [12.85, 5.39, 22.25], [14.45, 3.32, 22.27], [14.45, 1.69, 24.28], [14.45, 5.8, 24.29], [12.85, 2.09, 26.32], [14.45, 4.17, 26.32], [3.21, 5.97, 14.18]], "top_of_the_easiest_route_A": [[1.61, 2.52, 0.0], [4.82, 2.52, 0.0], [8.03, 2.52, 0.0], [11.24, 2.52, 0.0], [14.45, 2.52, 0.0], [0.0, 0.5, 0.0], [0.0, 4.56, 0.0], [3.21, 0.5, 0.0], [3.21, 4.56, 0.0], [6.42, 0.5, 0.0], [6.42, 4.56, 0.0], [9.64, 0.5, 0.0], [9.64, 4.56, 0.0], [12.85, 0.5, 0.0], [12.85, 4.56, 0.0], [1.61, 0.03, 2.04], [0.0, 3.75, 4.05], [0.0, 1.26, 6.08], [1.61, 4.97, 8.1], [1.6, 2.51, 10.13], [-0.07, 6.23, 12.1], [-0.03, 3.68, 14.18], [-0.04, 6.2, 16.26], [1.6, 2.48, 18.22], [1.61, 4.96, 20.25], [0.0, 1.25, 22.27], [-0.0, 3.74, 24.3], [1.6, 0.03, 26.31], [4.82, 0.03, 2.04], [3.21, 3.75, 4.05], [3.21, 1.26, 6.07], [4.82, 4.97, 8.08], [4.82, 2.45, 10.07], [3.15, 6.28, 12.13], [3.15, 3.72, 14.24], [3.22, 6.19, 16.16], [4.82, 2.48, 18.23], [4.82, 4.96, 20.26], [3.21, 1.25, 22.27], [3.21, 3.74, 24.3], [4.81, 0.03, 26.31], [8.03, 0.03, 2.04], [6.42, 3.75, 4.05], [6.42, 1.26, 6.07], [8.03, 4.97, 8.1], [8.04, 2.49, 10.11], [6.52, 6.29, 12.09], [6.51, 3.68, 14.25], [6.48, 6.19, 16.26], [8.05, 2.46, 18.24], [8.04, 4.96, 20.26], [6.42, 1.25, 22.28], [6.42, 3.74, 24.3], [8.03, 0.03, 26.31], [11.24, 0.03, 2.04], [9.64, 3.75, 4.05], [9.64, 1.26, 6.07], [11.24, 4.97, 8.1], [11.24, 2.47, 10.12], [9.65, 6.2, 12.15], [9.64, 3.72, 14.18], [9.65, 6.18, 16.21], [11.24, 2.44, 18.22], [11.24, 4.96, 20.25], [9.64, 1.25, 22.28], [9.64, 3.74, 24.3], [11.24, 0.03, 26.31], [14.46, 0.03, 2.04], [12.85, 3.75, 4.05], [12.85, 1.26, 6.07], [14.45, 4.97, 8.09], [14.44, 2.49, 10.11], [12.84, 6.2, 12.17], [12.84, 3.71, 14.18], [12.84, 6.19, 16.2], [14.44, 2.47, 18.24], [14.45, 4.96, 20.26], [12.85, 1.25, 22.28], [12.84, 3.74, 24.3], [14.45, 0.03, 26.31], [1.61, 4.18, 2.03], [0.0, 2.1, 2.03], [1.61, 5.81, 4.05], [1.61, 1.69, 4.07], [1.61, 3.32, 6.07], [0.0, 5.4, 6.1], [1.62, 0.84, 8.1], [-0.0, 2.91, 8.12], [0.0, 4.55, 10.13], [0.02, 0.43, 10.11], [1.54, 4.21, 12.22], [0.02, 2.09, 12.16], [1.6, 1.68, 14.16], [0.01, 2.05, 16.18], [1.54, 4.17, 16.14], [-0.01, 0.41, 18.21], [-0.0, 4.53, 18.23], [-0.01, 2.9, 20.23], [1.61, 0.82, 20.25], [0.0, 5.39, 22.26], [1.6, 3.31, 22.28], [1.6, 1.68, 24.28], [1.6, 5.8, 24.3], [-0.0, 2.09, 26.32], [1.6, 4.17, 26.32], [4.82, 4.18, 2.03], [3.21, 2.1, 2.03], [4.82, 5.81, 4.05], [4.82, 1.69, 4.07], [4.82, 3.32, 6.07], [3.21, 5.4, 6.09], [4.82, 0.84, 8.1], [3.21, 2.92, 8.12], [3.29, 4.51, 10.2], [3.21, 0.44, 10.15], [3.29, 2.2, 12.14], [4.88, 5.15, 13.36], [4.81, 1.74, 14.16], [3.21, 2.06, 16.2], [4.87, 4.16, 16.19], [3.22, 0.42, 18.21], [3.21, 4.52, 18.22], [3.21, 2.9, 20.24], [4.82, 0.82, 20.25], [3.21, 5.39, 22.26], [4.82, 3.31, 22.28], [4.82, 1.68, 24.28], [4.82, 5.8, 24.3], [3.21, 2.09, 26.32], [4.82, 4.17, 26.32], [8.03, 4.18, 2.03], [6.42, 2.1, 2.03], [8.03, 5.81, 4.05], [8.03, 1.69, 4.07], [8.03, 3.32, 6.07], [6.42, 5.4, 6.09], [8.02, 0.83, 8.09], [6.43, 2.92, 8.12], [6.33, 4.51, 10.21], [6.43, 0.42, 10.15], [8.02, 4.15, 12.14], [6.33, 2.16, 12.14], [8.02, 5.74, 14.2], [8.06, 1.63, 14.16], [6.42, 2.04, 16.2], [8.04, 4.12, 16.22], [6.44, 0.4, 18.21], [6.43, 4.53, 18.24], [6.43, 2.9, 20.24], [8.03, 0.82, 20.26], [6.42, 5.39, 22.26], [8.03, 3.31, 22.28], [8.03, 1.68, 24.28], [8.03, 5.8, 24.3], [6.42, 2.09, 26.32], [8.03, 4.17, 26.32], [11.24, 4.18, 2.03], [9.64, 2.1, 2.03], [11.24, 5.81, 4.05], [11.24, 1.69, 4.07], [11.24, 3.32, 6.07], [9.63, 5.4, 6.1], [11.24, 0.82, 8.1], [9.63, 2.91, 8.12], [9.63, 4.54, 10.12], [9.6, 0.42, 10.11], [11.24, 4.14, 12.14], [9.59, 2.05, 12.17], [11.24, 5.74, 14.17], [11.22, 1.74, 14.16], [9.61, 2.01, 16.18], [11.24, 4.11, 16.2], [9.62, 0.4, 18.22], [9.64, 4.53, 18.24], [9.64, 2.89, 20.24], [11.24, 0.81, 20.26], [9.64, 5.39, 22.26], [11.24, 3.31, 22.28], [11.24, 1.68, 24.28], [11.24, 5.8, 24.3], [9.63, 2.09, 26.32], [11.24, 4.17, 26.32], [14.45, 4.18, 2.03], [12.85, 2.1, 2.03], [14.45, 5.81, 4.05], [14.45, 1.69, 4.07], [14.45, 3.32, 6.07], [12.85, 5.4, 6.09], [14.45, 0.83, 8.1], [12.84, 2.91, 8.11], [12.84, 4.55, 10.12], [12.86, 0.41, 10.14], [14.45, 4.15, 12.14], [12.86, 2.07, 12.15], [14.5, 5.72, 14.17], [14.46, 1.66, 14.17], [12.88, 2.01, 16.17], [14.45, 4.12, 16.2], [12.86, 0.41, 18.22], [12.84, 4.53, 18.23], [12.84, 2.89, 20.23], [14.46, 0.82, 20.25], [12.85, 5.39, 22.26], [14.45, 3.31, 22.28], [14.45, 1.68, 24.28], [14.45, 5.8, 24.3], [12.84, 2.09, 26.32], [14.45, 4.17, 26.32], [3.2, 5.99, 14.16]]}, "run_times": ["search for forms and paths on the learned potential PET-MAD (209 atoms): 9,925 s on 16 vCPUs (AMD EPYC).", "r²SCAN relaxations of forms, paths and saddles in the DFT code, 13 runs (209 atoms): 11 to 194 s each on one H100.", "force constants on the learned potential PET-MAD, from which DFT's optimiser starts, 10 runs (209 atoms): 56 to 263 s each on 8 vCPUs (AMD EPYC, Intel Xeon).", "search for forms and paths on the learned potential PET-MAD, 20 runs (80 to 209 atoms): 2 to 2,490 s each on 8 vCPUs (AMD EPYC, Intel Xeon).", "r²SCAN single point, with a search for lower electronic states, in the DFT code, 12 runs (209 to 432 atoms): 35 to 95 s each on one H100.", "PBEsol stresses of the perfect crystal, for its lattice, in the DFT code (3 atoms): 22 s on 16 vCPUs (AMD EPYC).", "PBEsol single point, with a search for lower electronic states, in the DFT code, 6 runs (209 to 432 atoms): 23 to 34 s each on one H100.", "RPBE stresses of the perfect crystal, for its lattice, in the DFT code (3 atoms): 25 s on 16 vCPUs (AMD EPYC).", "RPBE single point, with a search for lower electronic states, in the DFT code, 6 runs (209 to 432 atoms): 24 to 38 s each on one H100.", "r²SCAN single point, with a search for lower electronic states, in the DFT code (210 atoms): 1,224 s on 16 vCPUs (Intel Xeon).", "PBEsol single point, with a search for lower electronic states, in the DFT code (210 atoms): 1,550 s on 16 vCPUs (Intel Xeon).", "RPBE single point, with a search for lower electronic states, in the DFT code (210 atoms): 384 s on 16 vCPUs (Intel Xeon).", "r²SCAN relaxations of forms, paths and saddles in the DFT code, 14 runs (80 atoms): 33 to 1,595 s each on 8 vCPUs (AMD EPYC, AMD EPYC 9755, Intel Xeon, Intel Xeon 6975P-C, Intel Xeon Platinum 8259CL).", "r²SCAN single point, with a search for lower electronic states, in the DFT code, 8 runs (80 to 81 atoms): 251 to 371 s each on 8 vCPUs (AMD EPYC, AMD EPYC 9755, Intel Xeon).", "PBEsol single point, with a search for lower electronic states, in the DFT code, 4 runs (80 to 81 atoms): 129 to 182 s each on 8 vCPUs (AMD EPYC, AMD EPYC 9755).", "RPBE single point, with a search for lower electronic states, in the DFT code, 4 runs (80 to 81 atoms): 112 to 154 s each on 8 vCPUs (AMD EPYC, AMD EPYC 9755).", "r²SCAN relaxation (80 atoms): 115 s on 8 vCPUs (Intel Xeon).", "r²SCAN relaxation (431 atoms): 16 s on one H100."]}